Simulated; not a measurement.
{"formula": "Y5Pd2Ga4", "space_group": "Pbam", "property": "Bader charges", "method": {"name": "r²SCAN, with Bader's analysis of the density", "program": "our DFT code", "known_error": "In our tests on over 100 crystals, our DFT code's and VASP's mean charges of an element differed by 0.01 e in the median, and by about 0.3 e at most, in perchlorates, where our DFT code's match a calculation with all the electrons."}, "notes": ["Sites are numbered by element in the order of the structure's list, and are given only where an element's atoms differ by 0.05 e or more.", "A Bader charge is not an oxidation state: in a salt it's usually smaller, and in an alloy it also counts how the atoms share the space.", "Our own script averages the atoms' charges, and gives any maximum of the density on a bond between two like atoms of a non-metal or metalloid to those atoms.", "Electrons between the atoms, as in an electride, count as an atom's unless the density has a maximum there."], "values": {"mean_charges_e": {"Y": 1.56, "Pd": -1.51, "Ga": -1.19}, "charges_of_unlike_sites_e": {"Y1": 1.46, "Y2": 1.5, "Y3": 1.67, "Ga1": -1.02, "Ga2": -1.37}, "mean_basin_volumes_Å3": {"Y": 16.5, "Pd": 24.6, "Ga": 27.6}}, "structure": {"cell": {"a": 7.828, "b": 17.3, "c": 3.576}, "sites": [["Y", "2a", 0, 0, 0], ["Y", "4g", 0.1123, 0.4185, 0], ["Y", "4g", 0.2066, 0.208, 0], ["Pd", "4h", 0.0004, 0.6968, 0.5], ["Ga", "4h", 0.1105, 0.8447, 0.5], ["Ga", "4h", 0.2069, 0.5648, 0.5]], "relaxed_in": "r²SCAN", "starting_structure": "a guess, made by putting other elements into another crystal's structure, and relaxing or resizing it with learned potentials"}, "ground_state": {"method": "r²SCAN", "program": "our DFT code", "energy_above_hull_meV_per_atom": 68, "magnetic_order": "none"}, "run_times": {"this_property": ["Our DFT code, r²SCAN single point with Bader charges (22 atoms, 200 k-points): 42 s on 16 vCPUs (Intel Xeon)."]}}